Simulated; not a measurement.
{"material": "P-3m1 ThCu₂P₂(0001) on P6₃/m Si₃N₄(0001)", "family": "junctions of semiconductors and insulators", "design": {"substrate": "Si3N4", "film": "ThCu2P2", "fit": 1}, "method": "One abrupt interface between two stoichiometric slabs in vacuum, at 0 K, with the film strained to the substrate. Indices are on the axes of each space group's standard setting. Each crystal was relaxed beforehand in r²SCAN+rVV10 in VASP. The learned potential PET-MAD ranked its faces and endings, and with D3 chose the arrangement, and but for magnetic metals and some other magnets set the film's thinning and inner displacements and each slab's far face, which DFT holds as they are. r²SCAN+rVV10 in our DFT code (PAW, 480 eV, dipole correction) relaxed up to 6 Å on each side of the interface, and the same atoms of each slab alone, for up to three pairs of endings. The values are those of the pair with the highest work of separation less the cost of its two cuts, which is the potential's less what the bare slabs gain in DFT. Band edges are those of the unstrained bulk crystals in HSE06, plus any spin–orbit shift from r²SCAN in VASP, lined up by the atoms' potentials in each slab's middle, and followed to the interface along any field there.", "check_against_measurements": {"summary": "The valence offsets were compared with published measurements on 103 pairs, whatever face was measured, and the conduction offsets on 40, many of them derived from measured gaps. They were 0.91 and 0.93 eV off (root mean square). Half of the valence offsets were within 0.38 eV, but 19 missed by over 1 eV, and the worst by 3.9 eV. Sorted afterwards, those with a face that is said to be made neutral by a partly filled plane, or with a warning of a field, did no better than predicting no change, and those with a gap of over 6 eV were about 1.2 eV off. The work and the dipole are unchecked. About a fifth of the library was added after this comparison: most of its magnets, ordered alloys and semimetals, every crystal of over 24 atoms, and those with Pr, Nd or a noble gas.", "properties": {"valence offset": {"bar": "missed, with a mean error in a change of 0.92 eV, against a bar of 0.35 and 1.76 for predicting no change", "least_change_taken_as_resolved": "0.95 eV"}, "conduction offset": {"bar": "missed, with a mean error in a change of 0.70 eV, against a bar of 0.35 and 1.42 for predicting no change", "least_change_taken_as_resolved": "0.95 eV"}}}, "warnings": ["Nothing tests how far the two crystals would react in time, or whether this interface could be grown. Other faces, endings or oxygen contents can give very different values."], "caution": "Some of these results are doubtful; see the notes after them.", "substrate": {"formula": "Si3N4", "space_group": "P6_3/m", "lattice_lengths_A": [7.597, 7.597, 2.903], "face": "(0001)", "cells_in_the_ending": 1, "outer_planes_before_relaxing": "Si₃N₄, Si₃N₄ at 1.5 Å, Si₃N₄ at 2.9 Å", "on_the_relaxed_bare_face": "each element's outermost atom lies at a depth of 0.0 Å for N and 0.5 Å for Si", "hse06_gap_eV": 5.79, "r2scan_rvv10_gap_without_spin_orbit_coupling_eV": 4.97, "spin_orbit_coupling_included": false, "bare_ionisation_energy_eV": 6.82, "bare_electron_affinity_eV": 1.03}, "film": {"formula": "ThCu2P2", "space_group": "P-3m1", "lattice_lengths_A": [3.998, 3.998, 6.475], "face": "(0001)", "cells_in_the_ending": 1, "outer_planes_before_relaxing": "Cu, P at 0.6 Å, Th at 2.4 Å", "on_the_relaxed_bare_face": "each element's outermost atom lies at a depth of 0.0 Å for Cu, 0.3 Å for P and 2.2 Å for Th", "note": "The lattice lengths are the unstrained crystal's, and the bare levels the strained film's.", "hse06_gap_eV": 0.35, "r2scan_rvv10_gap_without_spin_orbit_coupling_eV": 0.2, "spin_orbit_coupling_included": true, "bare_ionisation_energy_eV": 4.69, "bare_electron_affinity_eV": 4.34}, "fit": "4 cells of ThCu₂P₂(0001) on 1 of Si₃N₄(0001), with [1-210] along [11-20], in 50.0 Å² and 171 atoms; the film is strained by −5.0% and −5.0% in the plane and +4.0% along its normal", "values": {"valence_offset_eV": 0.86, "conduction_offset_eV": -4.58, "work_of_separation_J_per_m2": 1.85, "shortest_distance_across_A": 1.97, "interface_dipole_eV": -1.26, "alignment": "straddling (type I), with the lower conduction edge in ThCu₂P₂ and the higher valence edge in ThCu₂P₂"}, "standard_errors": {}, "definitions": {"valence_offset_eV": "The film's valence edge less the substrate's.", "conduction_offset_eV": "The film's conduction edge less the substrate's.", "work_of_separation_J_per_m2": "The energy to part the interface into two relaxed slabs, with the film still strained.", "shortest_distance_across_A": "The shortest distance between an atom of the substrate and one of the film.", "interface_dipole_eV": "How far joining raises the film's levels against the substrate's, from where a common vacuum level puts them."}, "search": ["the learned potential PET-MAD, with D3's dispersion, relaxed 32 placings, and has a work of separation of 2.14 J/m² for this one", "Si₃N₄ ends, before relaxing and in one cell of its face, in Si₃N₄, Si₃N₄ at 1.5 Å, Si₃N₄ at 2.9 Å", "ThCu₂P₂ ends, before relaxing and in one cell of its face, in Cu, P at 0.6 Å, Th at 2.4 Å"], "other_endings": [], "bonding": "shortest distance across 1.97 Å (Cu–N, the film's atom first); contacts within 1.17 times their covalent radii and 0.7 Å of both atoms' shortest: Cu–N 8.0 per nm² at 1.97–2.09 Å, P–Si 6.0 per nm² at 2.49 Å", "structure": {"cell_A": [[7.597, 0.0, 0.0], [-3.799, 6.579, 0.0], [0.0, 0.0, 57.6]], "symbols": "Si Si Si N N N N Si Si Si N N N N Si Si Si N N N N Si Si Si N N N N Si Si Si N N N N Si Si Si N N N N Si Si Si N N N N Si Si Si N N N N Si Si Si N N N N Si Si Si N N N N Si Si Si N N N N Si Si Si N N N N Si Si Si N N N N Cu P Th P Cu Cu P Th P Cu Cu P Th P Cu Cu P Th P Cu Cu P Th P Cu Cu P Th P Cu Cu P Th P Cu Cu P Th P Cu Cu P Th P Cu Cu P Th P Cu Cu P Th P Cu Cu P Th P Cu Cu P Th P Cu Cu P Th P Cu Cu P Th P Cu Cu P Th P Cu", "substrate_atoms": 91, "positions_from_the_learned_potential_A": [[0.04, 2.71, 7.13], [-1.48, 5.19, 7.13], [1.43, 5.27, 7.12], [-0.0, 4.39, 6.66], [1.41, 1.93, 6.86], [4.76, 4.4, 6.86], [5.22, 0.26, 6.85], [3.98, 3.91, 8.26], [5.19, 1.18, 8.26], [2.23, 1.5, 8.26], [3.8, 2.19, 8.32], [2.34, 4.55, 8.36], [-1.04, 2.27, 8.36], [-1.32, 6.34, 8.36], [-0.19, 2.65, 9.83], [-1.41, 5.41, 9.83], [1.59, 5.1, 9.83], [-0.0, 4.39, 9.78], [1.38, 1.91, 9.78], [4.76, 4.43, 9.78], [5.25, 0.24, 9.78], [4.01, 3.91, 11.24], [5.18, 1.16, 11.24], [2.21, 1.52, 11.24], [3.8, 2.19, 11.25], [2.42, 4.6, 11.26], [-1.02, 2.19, 11.26], [-1.39, 6.37, 11.26], [-0.22, 2.67, 12.7], [-1.38, 5.43, 12.7], [1.59, 5.06, 12.7], [-0.0, 4.39, 12.7], [1.37, 1.97, 12.7], [4.82, 4.41, 12.7], [5.2, 0.2, 12.7], [4.01, 3.91, 14.15], [5.18, 1.15, 14.15], [2.21, 1.52, 14.15], [3.8, 2.19, 14.15], [2.43, 4.61, 14.15], [-1.02, 2.17, 14.15], [-1.41, 6.38, 14.15], [-0.22, 2.67, 15.6], [-1.38, 5.43, 15.6], [1.59, 5.06, 15.6], [-0.0, 4.39, 15.6], [1.37, 1.97, 15.6], [4.82, 4.41, 15.6], [5.2, 0.2, 15.6], [4.01, 3.91, 17.05], [5.18, 1.15, 17.05], [2.21, 1.52, 17.05], [3.8, 2.19, 17.05], [2.43, 4.61, 17.05], [-1.02, 2.17, 17.05], [-1.41, 6.38, 17.05], [-0.22, 2.67, 18.5], [-1.38, 5.43, 18.5], [1.59, 5.06, 18.5], [-0.0, 4.39, 18.5], [1.37, 1.97, 18.5], [4.82, 4.41, 18.5], [5.2, 0.2, 18.5], [4.0, 3.91, 19.95], [5.18, 1.16, 19.95], [2.21, 1.51, 19.95], [3.8, 2.19, 19.93], [2.42, 4.61, 19.95], [-1.02, 2.18, 19.95], [-1.4, 6.37, 19.95], [-0.18, 2.66, 21.4], [-1.4, 5.41, 21.4], [1.58, 5.09, 21.4], [0.0, 4.38, 21.41], [1.38, 1.94, 21.39], [4.79, 4.41, 21.39], [5.23, 0.23, 21.39], [3.97, 3.89, 22.86], [5.19, 1.19, 22.86], [2.24, 1.49, 22.86], [3.8, 2.19, 22.82], [2.39, 4.6, 22.86], [-1.0, 2.21, 22.86], [-1.38, 6.34, 22.86], [-0.08, 2.62, 24.26], [-1.48, 5.33, 24.26], [1.57, 5.2, 24.26], [0.0, 4.38, 24.34], [1.44, 1.96, 24.25], [4.77, 4.35, 24.25], [5.18, 0.27, 24.25], [-1.9, 5.47, 50.94], [1.9, 1.08, 50.66], [3.8, 6.56, 48.74], [-1.9, 5.47, 46.91], [1.9, 1.08, 46.24], [-1.89, 5.47, 44.53], [1.9, 1.08, 43.88], [3.8, 6.57, 42.02], [-1.89, 5.47, 40.17], [1.9, 1.08, 39.51], [-1.89, 5.47, 37.8], [1.9, 1.08, 37.15], [3.8, 6.57, 35.29], [-1.89, 5.47, 33.43], [1.9, 1.08, 32.78], [-1.92, 5.47, 31.04], [1.92, 1.06, 30.39], [3.8, 6.57, 28.47], [-1.81, 5.72, 26.54], [1.87, 1.37, 26.06], [3.8, 2.18, 50.94], [3.8, 4.37, 50.66], [1.9, 3.27, 48.74], [3.8, 2.18, 46.91], [3.8, 4.37, 46.24], [3.8, 2.18, 44.53], [3.8, 4.37, 43.88], [1.91, 3.28, 42.02], [3.8, 2.18, 40.17], [3.8, 4.37, 39.51], [3.8, 2.18, 37.8], [3.8, 4.37, 37.15], [1.91, 3.28, 35.29], [3.8, 2.18, 33.43], [3.8, 4.37, 32.78], [3.8, 2.19, 31.05], [3.77, 4.38, 30.39], [1.86, 3.26, 28.58], [3.8, 2.19, 26.83], [4.05, 4.28, 26.06], [1.9, 5.47, 50.94], [5.7, 1.08, 50.66], [0.0, 6.56, 48.74], [1.9, 5.47, 46.91], [5.7, 1.08, 46.24], [1.9, 5.47, 44.53], [5.7, 1.08, 43.88], [0.01, 6.57, 42.02], [1.9, 5.47, 40.17], [5.7, 1.08, 39.51], [1.9, 5.47, 37.8], [5.7, 1.08, 37.15], [0.01, 6.57, 35.29], [1.9, 5.47, 33.43], [5.7, 1.08, 32.78], [1.91, 5.5, 31.04], [5.72, 1.12, 30.39], [0.04, 6.55, 28.58], [2.07, 5.28, 26.54], [5.48, 0.93, 26.06], [0.0, 2.18, 50.94], [0.0, 4.37, 50.66], [5.7, 3.27, 48.74], [0.0, 2.18, 46.91], [0.0, 4.37, 46.24], [0.01, 2.18, 44.53], [0.01, 4.37, 43.88], [5.7, 3.28, 42.02], [0.0, 2.18, 40.17], [0.0, 4.37, 39.51], [0.01, 2.18, 37.8], [0.01, 4.37, 37.15], [5.7, 3.28, 35.29], [0.0, 2.18, 33.43], [0.0, 4.37, 32.78], [0.03, 2.17, 31.04], [0.0, 4.38, 30.45], [-1.9, 3.33, 28.58], [-0.25, 2.14, 26.54], [-0.0, 4.38, 26.45]], "relaxed_positions_A": [[0.04, 2.71, 7.13], [-1.48, 5.19, 7.13], [1.43, 5.27, 7.12], [-0.0, 4.39, 6.66], [1.41, 1.93, 6.86], [4.76, 4.4, 6.86], [5.22, 0.26, 6.85], [3.98, 3.91, 8.26], [5.19, 1.18, 8.26], [2.23, 1.5, 8.26], [3.8, 2.19, 8.32], [2.34, 4.55, 8.36], [-1.04, 2.27, 8.36], [-1.32, 6.34, 8.36], [-0.19, 2.65, 9.83], [-1.41, 5.41, 9.83], [1.59, 5.1, 9.83], [-0.0, 4.39, 9.78], [1.38, 1.91, 9.78], [4.76, 4.43, 9.78], [5.25, 0.24, 9.78], [4.01, 3.91, 11.24], [5.18, 1.16, 11.24], [2.21, 1.52, 11.24], [3.8, 2.19, 11.25], [2.42, 4.6, 11.26], [-1.02, 2.19, 11.26], [-1.39, 6.37, 11.26], [-0.22, 2.67, 12.7], [-1.38, 5.43, 12.7], [1.59, 5.06, 12.7], [0.0, 4.39, 12.7], [1.37, 1.97, 12.7], [4.82, 4.41, 12.7], [5.2, 0.2, 12.7], [4.01, 3.91, 14.15], [5.18, 1.15, 14.15], [2.21, 1.52, 14.15], [3.8, 2.19, 14.15], [2.43, 4.61, 14.15], [-1.02, 2.17, 14.15], [-1.41, 6.38, 14.15], [-0.22, 2.67, 15.6], [-1.38, 5.43, 15.6], [1.59, 5.06, 15.6], [0.0, 4.39, 15.6], [1.37, 1.97, 15.6], [4.82, 4.41, 15.6], [5.2, 0.2, 15.6], [4.01, 3.91, 17.05], [5.18, 1.15, 17.05], [2.21, 1.52, 17.05], [3.8, 2.19, 17.05], [2.43, 4.61, 17.05], [-1.02, 2.17, 17.05], [-1.41, 6.38, 17.05], [-0.22, 2.67, 18.5], [-1.38, 5.43, 18.5], [1.59, 5.06, 18.5], [0.0, 4.39, 18.5], [1.37, 1.97, 18.5], [4.82, 4.41, 18.5], [5.2, 0.2, 18.5], [4.0, 3.91, 19.95], [5.18, 1.16, 19.95], [2.21, 1.51, 19.95], [3.8, 2.19, 19.95], [2.42, 4.61, 19.96], [-1.02, 2.18, 19.96], [-1.4, 6.37, 19.96], [-0.19, 2.67, 21.4], [-1.39, 5.41, 21.4], [1.58, 5.08, 21.4], [0.0, 4.39, 21.42], [1.38, 1.94, 21.41], [4.79, 4.41, 21.41], [5.23, 0.23, 21.41], [3.98, 3.9, 22.87], [5.19, 1.19, 22.87], [2.23, 1.49, 22.87], [3.8, 2.19, 22.88], [2.38, 4.58, 22.87], [-1.02, 2.23, 22.87], [-1.36, 6.35, 22.87], [-0.11, 2.62, 24.28], [-1.48, 5.36, 24.27], [1.58, 5.18, 24.28], [-0.0, 4.39, 24.42], [1.4, 1.92, 24.27], [4.76, 4.41, 24.27], [5.24, 0.25, 24.27], [-1.89, 5.47, 50.98], [1.9, 1.08, 50.7], [3.8, 6.57, 48.78], [-1.89, 5.47, 46.95], [1.9, 1.09, 46.28], [-1.89, 5.47, 44.57], [1.91, 1.09, 43.92], [3.81, 6.57, 42.06], [-1.89, 5.47, 40.21], [1.9, 1.09, 39.55], [-1.89, 5.47, 37.84], [1.91, 1.09, 37.19], [3.81, 6.57, 35.33], [-1.89, 5.47, 33.47], [1.9, 1.09, 32.82], [-1.91, 5.47, 31.1], [1.91, 1.07, 30.44], [3.8, 6.57, 28.6], [-1.9, 5.59, 26.72], [1.92, 1.16, 26.01], [3.8, 2.18, 50.98], [3.8, 4.37, 50.7], [1.9, 3.28, 48.78], [3.8, 2.18, 46.95], [3.8, 4.38, 46.28], [3.8, 2.18, 44.57], [3.8, 4.38, 43.92], [1.91, 3.28, 42.06], [3.8, 2.18, 40.21], [3.8, 4.38, 39.55], [3.8, 2.18, 37.84], [3.8, 4.38, 37.19], [1.91, 3.28, 35.33], [3.8, 2.18, 33.47], [3.8, 4.38, 32.82], [3.8, 2.19, 31.11], [3.78, 4.38, 30.44], [1.89, 3.24, 28.61], [3.8, 2.19, 26.82], [3.85, 4.33, 26.02], [1.9, 5.47, 50.98], [5.7, 1.08, 50.7], [0.01, 6.57, 48.78], [1.9, 5.47, 46.95], [5.7, 1.09, 46.28], [1.91, 5.47, 44.57], [5.7, 1.09, 43.92], [0.01, 6.57, 42.06], [1.9, 5.47, 40.21], [5.7, 1.09, 39.55], [1.91, 5.47, 37.84], [5.7, 1.09, 37.19], [0.01, 6.57, 35.33], [1.9, 5.47, 33.47], [5.7, 1.09, 32.82], [1.89, 5.49, 31.1], [5.71, 1.11, 30.44], [0.05, 6.59, 28.61], [2.0, 5.42, 26.72], [5.62, 1.08, 26.02], [0.0, 2.18, 50.98], [0.0, 4.37, 50.7], [5.7, 3.28, 48.78], [0.0, 2.18, 46.95], [0.01, 4.38, 46.28], [0.01, 2.18, 44.57], [0.01, 4.38, 43.92], [5.7, 3.28, 42.06], [0.01, 2.18, 40.21], [0.01, 4.38, 39.55], [0.01, 2.18, 37.84], [0.01, 4.38, 37.19], [5.7, 3.28, 35.33], [0.01, 2.18, 33.47], [0.01, 4.38, 32.82], [0.01, 2.19, 31.1], [-0.0, 4.38, 30.45], [-1.93, 3.32, 28.61], [-0.09, 2.13, 26.72], [0.0, 4.38, 26.51]], "largest_force_eV_per_A": 0.045}, "notes_on_the_results": {"warnings": ["In the slab of ThCu₂P₂, the elements' potentials have shifted from the bulk's by amounts that differ by 0.54 eV, and their mean places its edges.", "Alone, the slab of ThCu₂P₂ has states deep in its gap, as a face that isn't fully reconstructed does. Its bare levels, the dipole and the work may therefore be far from a real surface's, and so may the line-up where the crystals hardly bond.", "The joined cell has next to no gap in r²SCAN, so the offsets depend on how the states there are filled."]}, "run_times": ["structure search with the learned potential PET-MAD and D3 (171 atoms): 544 s on 16 vCPUs (AMD EPYC).", "r²SCAN+rVV10 potentials and edges of a bulk crystal in our DFT code, 2 runs (5 to 14 atoms): 7 to 8 s each on 16 vCPUs (AMD EPYC).", "HSE06 band edges of a bulk crystal in our DFT code, 2 runs (5 to 14 atoms): 12 to 13 s each on 16 vCPUs (AMD EPYC, Intel Xeon).", "r²SCAN+rVV10 relaxation of a slab in our DFT code, 3 runs (80 to 171 atoms): 70 to 1,185 s each on 16 vCPUs (AMD EPYC, Intel Xeon).", "r²SCAN+rVV10 single point of a slab in our DFT code, 3 runs (80 to 171 atoms): 31 to 517 s each on 16 vCPUs (AMD EPYC)."]}